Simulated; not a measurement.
{"material": "R-3m B₁₃C₂(01-12) on Pmc2₁ AlGaN₂(100) [wurtzite (11-20)]", "family": "metals on semiconductors and insulators", "design": {"substrate": "AlGaN2", "film": "B13C2", "fit": 1}, "method": "One abrupt interface between two stoichiometric slabs in vacuum, at 0 K, with the film strained to the substrate. Indices are on the axes of each space group's standard setting. Each crystal was relaxed beforehand in r²SCAN+rVV10 in VASP. The learned potential PET-MAD ranked its faces and endings, and with D3 chose the arrangement, and but for magnetic metals and some other magnets set the film's thinning and inner displacements and each slab's far face, which DFT holds as they are. r²SCAN+rVV10 in our DFT code (PAW, 480 eV, dipole correction) relaxed up to 6 Å on each side of the interface, and the same atoms of each slab alone, for up to three pairs of endings. The values are those of the pair with the highest work of separation less the cost of its two cuts, which is the potential's less what the bare slabs gain in DFT. Band edges are those of the unstrained bulk crystals in HSE06, plus any spin–orbit shift from r²SCAN in VASP, lined up by the atoms' potentials in each slab's middle, and followed to the interface along any field there.", "check_against_measurements": {"summary": "The barriers were compared with published measurements on 249 pairs, whatever face was measured and with a pair's two barriers related by its measured gap, and were 0.45 eV off for electrons and 0.53 for holes (root mean square), with the largest misses on wide gaps. Their differences between two substrates under one metal beat predicting none, though for electrons only narrowly without the gaps of over 5 eV, but those between two metals on one substrate didn't: they were 0.44 eV off against 0.38, though 70% of those measured at 0.2 eV or more had the right sign. The works were compared with those of 62 pairs, mostly from liquid drops on ceramics or glass and then raised by 28% (the median by which the solid metals' calculated surface energies exceed their liquids' measured surface tensions), and were 0.76 J/m² too high on average, most of all on nitrides, SiC and diamond, and their differences were worse than predicting none (1.04 against 0.54 J/m²). The dipole is unchecked. Where two metals' barriers were calculated to differ by 0.65 eV or more, the measured difference was typically a third of that, so a ranking of metals is the calculation's, and may not hold in real contacts. The 25 electron barriers that were calculated at 0.6 eV or less, with 1.5 eV or more for holes, were 0.5 eV too low on average. About a fifth of the library was added after this comparison: most of its magnets, ordered alloys and semimetals, every crystal of over 24 atoms, and those with Pr, Nd or a noble gas. Eleven electron barriers with those metals, seven of them Cr's, were then 0.77 eV off, or 0.43 without Cr on BN, which was 2.2 eV too low. Three more were stopped unfinished.", "properties": {"electron barrier": {"bar": "missed, with an error in a change of substrate of 0.63 eV, against a bar of 0.40 and 1.31 for predicting no change", "least_change_taken_as_resolved": "0.65 eV"}, "hole barrier": {"bar": "missed, with an error in a change of substrate of 0.80 eV, against a bar of 0.40 and 1.71 for predicting no change", "least_change_taken_as_resolved": "0.8 eV"}}, "failed": {"a barrier's change between two metals on one substrate": "an error of 0.44 eV, against a bar of 0.40 and 0.38 for predicting no change", "work of separation": "an error in a change of 1.04 J/m², against a bar of 0.45 and 0.54 for predicting no change"}}, "known_limit": "Against measurements of liquid metals on crystals with a gap, this method's works of separation did worse than predicting no change. They are those of ideal, clean faces, and can be many times the measured ones, above all on diamond, SiC and nitrides.", "warnings": ["Under this face, AlGaN₂'s ordered cell has planes with unlike shares of Ga and Al, where a random alloy's are alike. So its bare levels and the values belong to this ordering and ending, and needn't be the alloy's.", "AlGaN₂ is a small ordered cell, which stands for a crystal whose mixed atoms are usually disordered. Its gap and band edges may differ from a random one's by a few tenths of an eV.", "Nothing tests how far the two crystals would react in time, or whether this interface could be grown. Other faces, endings or oxygen contents can give very different values."], "substrate": {"formula": "AlGaN2", "space_group": "Pmc2_1", "lattice_lengths_A": [3.141, 5.435, 5.088], "face": "(100)", "cells_in_the_ending": 1, "outer_planes_before_relaxing": "Al₂N₂, Ga₂N₂ at 1.6 Å", "on_the_relaxed_bare_face": "each element's outermost atom lies at a depth of 0.0 Å for N, 0.2 Å for Al and 1.5 Å for Ga", "hse06_gap_eV": 4.39, "r2scan_rvv10_gap_without_spin_orbit_coupling_eV": 3.55, "spin_orbit_coupling_included": true, "bare_ionisation_energy_eV": 6.69, "bare_electron_affinity_eV": 2.3}, "film": {"formula": "B13C2", "space_group": "R-3m", "lattice_lengths_A": [5.644, 5.644, 12.078], "face": "(01-12)", "cells_in_the_ending": 1, "outer_planes_before_relaxing": "B₃, C at 0.6 Å, B₂ at 1.0 Å, B₃ at 1.5 Å", "on_the_relaxed_bare_face": "each element's outermost atom lies at a depth of 0.0 Å for B and 0.6 Å for C", "note": "The lattice lengths are the unstrained crystal's, and the bare levels the strained film's.", "bare_work_function_eV": 4.7}, "fit": "1 cell of B₁₃C₂(01-12) on 1 of AlGaN₂(100), with [01-1-1] along [001], in 27.7 Å² and 93 atoms; the film is strained by −1.8% and −3.7% in the plane and +2.2% along its normal", "values": {"electron_barrier_eV": 1.85, "hole_barrier_eV": 2.53, "work_of_separation_J_per_m2": 4.13, "shortest_distance_across_A": 1.51, "interface_dipole_eV": 0.54}, "standard_errors": {"work_of_separation_J_per_m2": 0.09, "electron_barrier_eV": 0.03, "hole_barrier_eV": 0.03, "interface_dipole_eV": 0.17}, "definitions": {"electron_barrier_eV": "The substrate's conduction edge less the Fermi level.", "hole_barrier_eV": "The Fermi level less the substrate's valence edge.", "work_of_separation_J_per_m2": "The energy to part the interface into two relaxed slabs, with the film still strained.", "shortest_distance_across_A": "The shortest distance between an atom of the substrate and one of the film.", "interface_dipole_eV": "How far joining raises the film's levels against the substrate's, from where a common vacuum level puts them.", "standard_errors": "Rough allowances for tied endings, a field in a slab, charge in r²SCAN's bands or a semimetal's gap on the k-mesh. They aren't statistical, and leave out the method's own error."}, "search": ["the learned potential PET-MAD, with D3's dispersion, relaxed 96 placings of 6 pairs of endings, and has a work of separation of 4.40 J/m² for this one", "AlGaN₂ ends, before relaxing and in one cell of its face, in Al₂N₂, Ga₂N₂ at 1.6 Å", "B₁₃C₂ ends, before relaxing and in one cell of its face, in B₃, C at 0.6 Å, B₂ at 1.0 Å, B₃ at 1.5 Å", "AlGaN₂'s indices are on its ordered cell's axes, and its (100) is the (11-20) face of its parent wurtzite"], "other_endings": ["in the same DFT with AlGaN₂ ending in Ga₂N₂, Al₂N₂ at 1.6 Å, which ranks 0.19 J/m² behind: electron barrier 1.92 eV, hole barrier 2.47 eV, dipole +0.19 eV and work of separation 3.94 J/m², with a bare ionisation energy of 6.97 eV for AlGaN₂ and B–N nearest across (its joined cell's furthest atom, of Ga, moved 0.24 Å)", "in the same DFT with AlGaN₂ ending in Ga₂N₂, Al₂N₂ at 1.6 Å and B₁₃C₂ ending in B₃, B₃ at 1.2 Å, C at 1.6 Å, B₂ at 2.1 Å, which ranks 0.68 J/m² behind: electron barrier 2.07 eV, hole barrier 2.32 eV, dipole +0.76 eV and work of separation 3.59 J/m², with a bare ionisation energy of 6.97 eV for AlGaN₂, a bare work function of 5.42 eV for B₁₃C₂ and B–N nearest across (its joined cell's furthest atom, of B, moved 1.13 Å; less sure, for a rearranged bare slab)", "another pair of endings ties with the first, in this ranking or in the potential's alone, so its values could have come first"], "bonding": "shortest distance across 1.51 Å (B–N, the film's atom first); contacts within 1.17 times their covalent radii and 0.7 Å of both atoms' shortest: B–N 7.2 per nm² at 1.51–1.58 Å, C–Al 3.6 per nm² at 1.96 Å, B–Al 7.2 per nm² at 2.12–2.22 Å", "structure": {"cell_A": [[5.088, 0.0, 0.0], [0.0, 5.435, 0.0], [0.0, 0.0, 43.2]], "symbols": "Ga Ga N N Al Al N N Ga Ga N N Al Al N N Ga Ga N N Al Al N N Ga Ga N N Al Al N N Ga Ga N N Al Al N N Ga Ga N N Al Al N N B B B C B B B B B B B C B B B B B B C B B B B B B B C B B B B B B C B B B B B B B C B B B", "substrate_atoms": 48, "positions_from_the_learned_potential_A": [[4.97, 4.7, 7.25], [2.42, 0.74, 7.25], [3.16, 4.48, 7.07], [0.62, 0.95, 7.07], [2.54, 3.6, 8.58], [0.0, 1.84, 8.58], [0.66, 3.59, 8.61], [3.2, 1.85, 8.61], [5.08, 4.53, 10.21], [2.54, 0.91, 10.21], [3.12, 4.48, 10.18], [0.58, 0.95, 10.18], [2.54, 3.62, 11.76], [5.09, 1.82, 11.76], [0.65, 3.58, 11.76], [3.19, 1.85, 11.76], [5.09, 4.52, 13.33], [2.54, 0.92, 13.33], [3.12, 4.49, 13.33], [0.58, 0.94, 13.33], [2.54, 3.62, 14.9], [5.09, 1.82, 14.9], [0.66, 3.58, 14.9], [3.2, 1.85, 14.9], [5.09, 4.52, 16.47], [2.54, 0.92, 16.47], [3.12, 4.49, 16.47], [0.58, 0.94, 16.47], [2.54, 3.62, 18.04], [5.09, 1.82, 18.04], [0.66, 3.58, 18.04], [3.2, 1.85, 18.04], [0.01, 4.51, 19.62], [2.55, 0.91, 19.6], [3.13, 4.5, 19.6], [0.59, 0.93, 19.59], [2.55, 3.63, 21.17], [5.09, 1.8, 21.13], [0.66, 3.56, 21.22], [3.2, 1.87, 21.17], [0.02, 4.47, 22.82], [2.52, 0.95, 22.73], [3.16, 4.55, 22.7], [0.59, 0.87, 22.65], [2.61, 3.75, 24.27], [5.03, 1.71, 24.17], [0.74, 3.43, 24.36], [3.19, 1.94, 24.26], [0.1, 1.91, 36.13], [1.48, 2.72, 35.86], [1.48, 1.09, 35.86], [4.34, 4.63, 35.49], [5.08, 3.34, 35.24], [5.08, 0.48, 35.24], [2.51, 1.91, 34.77], [3.09, 4.63, 34.86], [4.16, 1.91, 34.72], [1.51, 0.48, 34.24], [1.51, 3.33, 34.23], [2.19, 4.63, 33.73], [5.08, 1.03, 33.48], [5.08, 2.78, 33.48], [1.55, 1.91, 33.26], [2.96, 4.63, 32.36], [4.49, 0.09, 32.17], [4.49, 3.72, 32.17], [2.26, 1.91, 31.86], [2.99, 0.6, 31.35], [2.99, 3.22, 31.35], [0.35, 4.62, 30.94], [1.2, 1.91, 30.88], [2.06, 4.63, 30.81], [4.5, 3.22, 30.41], [4.5, 0.6, 30.41], [0.14, 1.91, 29.91], [3.0, 3.73, 29.62], [3.0, 0.08, 29.62], [4.52, 4.63, 29.36], [0.87, 1.93, 28.52], [2.41, 2.78, 28.32], [2.41, 1.01, 28.32], [0.14, 4.65, 27.94], [0.92, 3.35, 27.51], [0.92, 0.51, 27.51], [3.36, 1.87, 27.11], [4.31, 4.66, 26.82], [5.05, 1.93, 27.0], [2.41, 0.45, 26.57], [2.47, 3.3, 26.65], [3.13, 4.59, 26.01], [0.93, 1.05, 25.87], [0.97, 2.85, 25.78], [2.49, 1.82, 25.57]], "relaxed_positions_A": [[4.97, 4.7, 7.25], [2.42, 0.74, 7.25], [3.16, 4.48, 7.07], [0.62, 0.95, 7.07], [2.54, 3.6, 8.58], [0.0, 1.84, 8.58], [0.66, 3.59, 8.61], [3.2, 1.85, 8.61], [5.08, 4.53, 10.21], [2.54, 0.91, 10.21], [3.12, 4.48, 10.18], [0.58, 0.95, 10.18], [2.54, 3.62, 11.76], [5.09, 1.82, 11.76], [0.65, 3.58, 11.76], [3.19, 1.85, 11.76], [5.09, 4.52, 13.33], [2.54, 0.92, 13.33], [3.12, 4.49, 13.33], [0.58, 0.94, 13.33], [2.54, 3.62, 14.9], [5.09, 1.82, 14.9], [0.66, 3.58, 14.9], [3.2, 1.85, 14.9], [5.09, 4.52, 16.47], [2.54, 0.92, 16.47], [3.12, 4.49, 16.47], [0.58, 0.94, 16.47], [2.54, 3.62, 18.04], [5.09, 1.82, 18.04], [0.66, 3.58, 18.04], [3.2, 1.85, 18.04], [0.0, 4.51, 19.63], [2.55, 0.92, 19.6], [3.13, 4.5, 19.6], [0.59, 0.93, 19.59], [2.55, 3.63, 21.17], [5.09, 1.8, 21.15], [0.66, 3.57, 21.22], [3.2, 1.87, 21.17], [0.02, 4.48, 22.84], [2.53, 0.95, 22.74], [3.16, 4.55, 22.69], [0.59, 0.88, 22.68], [2.62, 3.76, 24.27], [5.04, 1.74, 24.19], [0.75, 3.45, 24.36], [3.21, 1.94, 24.27], [0.07, 1.85, 36.17], [1.45, 2.66, 35.9], [1.45, 1.03, 35.91], [4.31, 4.56, 35.53], [5.05, 3.28, 35.28], [5.05, 0.42, 35.28], [2.48, 1.85, 34.81], [3.06, 4.57, 34.9], [4.13, 1.85, 34.77], [1.48, 0.42, 34.28], [1.48, 3.27, 34.28], [2.16, 4.56, 33.78], [5.05, 0.97, 33.53], [5.05, 2.72, 33.53], [1.52, 1.84, 33.3], [2.93, 4.56, 32.4], [4.46, 0.03, 32.21], [4.46, 3.66, 32.21], [2.23, 1.85, 31.9], [2.96, 0.53, 31.39], [2.96, 3.16, 31.39], [0.32, 4.56, 30.99], [1.17, 1.85, 30.93], [2.03, 4.56, 30.86], [4.47, 3.15, 30.46], [4.47, 0.54, 30.46], [0.12, 1.85, 29.95], [2.97, 3.69, 29.67], [2.98, 0.03, 29.66], [4.51, 4.57, 29.44], [0.87, 1.87, 28.57], [2.4, 2.73, 28.33], [2.4, 0.94, 28.36], [0.09, 4.61, 27.98], [0.91, 3.33, 27.54], [0.9, 0.45, 27.53], [3.37, 1.85, 27.16], [4.2, 4.58, 26.91], [5.05, 1.9, 27.01], [2.43, 0.42, 26.62], [2.46, 3.28, 26.67], [3.13, 4.57, 25.98], [0.98, 1.06, 25.92], [0.99, 2.85, 25.81], [2.53, 1.81, 25.61]], "largest_force_eV_per_A": 0.062}, "run_times": ["structure search with the learned potential PET-MAD and D3 (93 atoms): 434 s on 16 vCPUs (AMD EPYC).", "r²SCAN+rVV10 potentials and edges of a bulk crystal in our DFT code (8 atoms): 5 s on 16 vCPUs (AMD EPYC).", "HSE06 band edges of a bulk crystal in our DFT code (8 atoms): 7 s on 16 vCPUs (AMD EPYC).", "r²SCAN+rVV10 relaxation of a slab in our DFT code, 7 runs (45 to 93 atoms): 32 to 468 s each on 16 vCPUs (AMD EPYC).", "r²SCAN+rVV10 single point of a slab in our DFT code, 7 runs (45 to 93 atoms): 21 to 127 s each on 16 vCPUs (AMD EPYC, Intel Xeon)."]}